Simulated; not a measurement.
{"formula": "Rb6CaO4", "space_group": "P6_3mc", "property": "Bader charges", "method": {"name": "r²SCAN, with Bader's analysis of the density", "program": "our DFT code", "known_error": "In our tests on over 100 crystals, our DFT code's and VASP's mean charges of an element differed by 0.01 e in the median, and by about 0.3 e at most, in perchlorates, where our DFT code's match a calculation with all the electrons."}, "notes": ["A Bader charge is not an oxidation state: in a salt it's usually smaller, and in an alloy it also counts how the atoms share the space.", "Our own script averages the atoms' charges, and gives any maximum of the density on a bond between two like atoms of a non-metal or metalloid to those atoms.", "The remaining notes are on the crystal's structure and ground state.", "The gap in r²SCAN is typically 20 to 30% too narrow, by our tests."], "structure": {"cell": {"a": 9.153, "c": 6.943}, "sites": [["Rb", "6c", 0.1402, 0.8598, 0], ["Rb", "6c", 0.4631, 0.5369, 0.321], ["Ca", "2b", "1/3", "2/3", 0.7217], ["O", "2b", "1/3", "2/3", 0.0431], ["O", "6c", 0.197, 0.803, 0.6154]], "relaxed_in": "r²SCAN", "starting_structure": "a guess, made by putting other elements into another crystal's structure, and relaxing or resizing it with learned potentials"}, "values": {"mean_charges_e": {"Rb": 0.77, "Ca": 1.46, "O": -1.52}, "mean_basin_volumes_Å3": {"Rb": 25.9, "Ca": 12.8, "O": 20.5}}, "ground_state": {"method": "r²SCAN", "program": "our DFT code", "energy_above_hull_meV_per_atom": 0, "magnetic_order": "none"}, "run_times": {"this_property": ["Our DFT code, r²SCAN single point with Bader charges (22 atoms, 96 k-points): 86 s on 4 vCPUs (Intel Xeon)."]}}